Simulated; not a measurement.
{"subject": "Diffusion of Ge as an interstitial, or on a site beside an interstitial Si atom, at charge 0, along the Σ19 (331)[1-10] symmetric tilt boundary of Si (diamond)", "series": ["Interstitials diffusing along the Σ19 (331)[1-10] symmetric tilt boundary of Si (diamond), in which the moving element or its charge changes", "Diffusion of Ge as an interstitial, or on a site beside an interstitial Si atom, at charge 0, along grain boundaries of Si (diamond), in which the boundary changes"], "method": "Plane-wave PAW r²SCAN, at a cutoff of 360 eV, with no spin–orbit coupling, zero-point energy, tunnelling or entropy. The periodic cell has 156 sites and one defect, 10.2 Å from its images. Its size is fixed, as are the atoms at its second boundary, 16.3 Å away. The perfect crystal's cell has 216 sites, and meshes that are about as dense. A learned potential proposed the defect's forms and the hops between them, some of several atoms at once, within about 4.5 Å of the boundary. An optimiser of ours then relaxed on r²SCAN's forces the forms that might be lowest, and the forms and saddles of the lowest routes, aiming at 0.03 eV/Å, on 5 k-points and with a Gaussian smearing of 0.01 eV. Those runs had no spin. For some lesser hop it found only a path that stays under the route's top, and no saddle. Hops in which atoms pass from site to site in a ring round the cell were left out. Each relaxed hop was traced from end to end, in steps that move no atom by more than about 0.7 Å, so a short one may have no points but its ends and its top. No frequencies were calculated. Each energy is a single point on 5 k-points, with a search for lower electronic states, extrapolated from a smearing of 0.01 eV. In the hybrids that search is the program's lighter one. The other methods are such single points on r²SCAN's deciding structures, on 5 k-points, scaled to their own volume of Si: HSE06 (300 eV, lengths × 0.999), DD-PBE0 (300 eV, lengths × 1.0024) and PBEsol (300 eV, lengths × 0.9978). Lengths, charges and moments are r²SCAN's. DD-PBE0 is a dielectric-dependent hybrid, whose share of exact exchange, 0.085, is one over r²SCAN's electronic permittivity of the host. Levels are means over the k-points, counted from the perfect crystal's valence edge. One with little share near the defect is the host's. A route is a chain of hops that carries Ge on without end, at least partly along the named direction, and its migration barrier is its highest point over that defect's lowest form. A guest and its vacancy or extra atom travel together, within about half the cell's width, so routes on which they part are left out. Each migration barrier counts from the lowest state in its own cell, so where the boundary binds the mover it can have a higher one than the crystal and still carry more.", "known_errors": "In random cases with a gap, a second search, twice as hard and on another potential, changed the easiest direction's value by 0.14 eV on average (10% of the mean value), and by over 0.1 eV in 2 of 12, and the other direction's by 0.05 eV on average (3% of the mean value), and by over 0.1 eV in 1 of 10. In tests, mostly of metals' grain boundaries, a new search in a cell of about twice the area changed the easiest direction's value by 0.15 eV on average (8% of the mean value), and by over 0.1 eV in 7 of 12, and the other direction's by 0.13 eV on average (6% of the mean value), and by over 0.1 eV in 3 of 11. One ordered boundary or interface at 0 K isn't a real one, which is more disordered and has many routes.", "lab_check": "Too few measurements could be compared to pass or fail our migration barriers in semiconductors. The mean error of r²SCAN was 1.39 eV for 5 activation energies of guests in polycrystalline Si, two of them of one guest (51% of their size, with 4 of ours too low). A dopant's measured one includes the cost of forming the defect that carries it, which a migration barrier doesn't. Counted instead from the dopant on its site, as we did only afterwards, As's two values are 30 and 33% too low.", "clean_boundary": {"method": "r²SCAN", "crystal": "diamond", "sigma": 19, "disorientation_deg": 26.53, "energy_J_m2": 0.342, "excess_volume_A": 0.04, "work_of_separation_J_m2": 3.09, "roomiest_hole_radius_A": 2.69, "roomiest_hole_radius_in_the_bulk_A": 2.36, "repeat_in_coincidence_cells": 1, "found_by": "A search of 798 trials on interatomic potentials, ranked by the learned PET-MAD, varied the grains' slide, the boundary's number of atoms and its repeat, at the crystal's composition. r²SCAN relaxed the lowest candidates, and this is the lowest of those that ended soundly, or the simplest that ties with it."}, "gap_of_the_perfect_crystal_eV": {"r²SCAN": 0.77, "HSE06": 1.13, "DD-PBE0": 0.99, "PBEsol": 0.47}, "doubts": ["Some of these results are doubtful; see the notes after them."], "in_the_perfect_crystal": [{"defect": "Ge as an interstitial, or on a site beside an interstitial Si atom", "searched": {"PET-MAD": {"starts": 104, "forms": 11, "paths": 449}, "r²SCAN": {"forms": 17, "paths": 18, "further_tops_looked_at": 22}}, "forms": [{"form": "A", "Ge": {"neighbours_A": {"Si": [2.39, 2.39, 2.39, 2.41]}, "next_atom_beyond_those_A": 3.82, "Voronoi_volume_A3": 20.9, "from_the_nearest_Si_site_A": 0.06, "Bader_charge_e": -0.39}, "Si_atom_farthest_off_a_site": {"neighbours_A": {"Si": [2.36, 2.37, 2.38, 2.38, 2.38, 2.38]}, "next_atom_beyond_those_A": 3.29, "Voronoi_volume_A3": 15.9, "from_the_nearest_Si_site_A": 2.22}, "Ge_to_that_A": 4.51, "host_atoms_well_off_their_sites": 1, "levels": {"r²SCAN": {"highest_filled": {"eV": 0.24, "share_near_the_defect": 0.49}, "lowest_empty": {"eV": 0.96, "share_near_the_defect": 0.08}}, "HSE06": {"highest_filled": {"eV": 0.39, "share_near_the_defect": 0.51}, "lowest_empty": {"eV": 1.33, "share_near_the_defect": 0.07}}}, "over_the_lowest_form_eV": {"r²SCAN": 0.0}}, {"form": "B", "Ge": {"neighbours_A": {"Si": [2.37, 2.46, 2.55, 2.55, 2.86, 2.88, 2.88]}, "next_atom_beyond_those_A": 3.31, "Voronoi_volume_A3": 18.9, "from_the_nearest_Si_site_A": 1.44, "Bader_charge_e": -0.18}, "host_atoms_well_off_their_sites": 1, "levels": {"r²SCAN": {"highest_filled": {"eV": -0.02, "share_near_the_defect": 0.36}, "lowest_empty": {"eV": 0.78, "share_near_the_defect": 0.32}}, "HSE06": {"highest_filled": {"eV": 0.06, "share_near_the_defect": 0.39}, "lowest_empty": {"eV": 1.15, "share_near_the_defect": 0.3}}}, "over_the_lowest_form_eV": {"r²SCAN": 0.01}}, {"form": "C", "Ge": {"neighbours_A": {"Si": [2.38, 2.38, 2.38, 2.4]}, "next_atom_beyond_those_A": 3.63, "Voronoi_volume_A3": 20.8, "from_the_nearest_Si_site_A": 0.06, "Bader_charge_e": -0.38}, "Si_atom_farthest_off_a_site": {"neighbours_A": {"Si": [2.37, 2.37, 2.37, 2.38, 2.38, 2.38]}, "next_atom_beyond_those_A": 3.44, "Voronoi_volume_A3": 16.1, "from_the_nearest_Si_site_A": 2.24}, "Ge_to_that_A": 3.63, "host_atoms_well_off_their_sites": 1, "levels": {"r²SCAN": {"highest_filled": {"eV": 0.16, "share_near_the_defect": 0.46}, "lowest_empty": {"eV": 0.96, "share_near_the_defect": 0.08}}}, "over_the_lowest_form_eV": {"r²SCAN": 0.03}}, {"form": "D", "Ge": {"neighbours_A": {"Si": [2.39, 2.39, 2.39, 2.39]}, "next_atom_beyond_those_A": 3.49, "Voronoi_volume_A3": 20.7, "from_the_nearest_Si_site_A": 0.03, "Bader_charge_e": -0.38}, "Si_atom_farthest_off_a_site": {"neighbours_A": {"Si": [2.32, 2.39, 2.48, 2.48, 2.88, 2.89, 2.9]}, "next_atom_beyond_those_A": 3.37, "Voronoi_volume_A3": 18.3, "from_the_nearest_Si_site_A": 1.39}, "Ge_to_that_A": 3.49, "host_atoms_well_off_their_sites": 2, "levels": {"r²SCAN": {"highest_filled": {"eV": -0.02, "share_near_the_defect": 0.38}, "lowest_empty": {"eV": 0.76, "share_near_the_defect": 0.34}}}, "over_the_lowest_form_eV": {"r²SCAN": 0.07}}], "main_hops": [{"hop": 1, "between_forms": ["A", "C"], "atoms_that_move_A": [["Si", 1.76]], "Si_at_the_top": {"neighbours_A": {"Si": [2.4, 2.4, 2.51, 2.54, 2.57, 2.74, 2.74, 2.78, 2.79, 2.99]}, "next_atom_beyond_those_A": 4.32, "Voronoi_volume_A3": 15.6, "Bader_charge_e": 0.11, "moment_muB": 0.14}, "levels": {"r²SCAN": {"highest_filled": {"eV": 0.92, "share_near_the_defect": 0.17}, "lowest_empty": {"eV": 0.95, "share_near_the_defect": 0.18}, "cell_moment_muB": 0.97}}, "top_over_its_two_ends_eV": {"r²SCAN": [0.38, 0.35]}, "top_over_the_lowest_form_eV": {"r²SCAN": 0.38}}, {"hop": 2, "between_forms": ["C", "B"], "atoms_that_move_A": [["Si", 3.02], ["Ge", 1.42]], "Ge_at_the_top": {"neighbours_A": {"Si": [2.39, 2.4, 2.46, 2.47, 2.82]}, "next_atom_beyond_those_A": 3.82, "Voronoi_volume_A3": 20.6, "Bader_charge_e": -0.35, "moment_muB": -0.02}, "levels": {"r²SCAN": {"highest_filled": {"eV": 0.94, "share_near_the_defect": 0.23}, "lowest_empty": {"eV": 0.98, "share_near_the_defect": 0.26}, "cell_moment_muB": -1.0}, "HSE06": {"highest_filled": {"eV": 1.29, "share_near_the_defect": 0.2}, "lowest_empty": {"eV": 1.35, "share_near_the_defect": 0.25}, "cell_moment_muB": 1.0}}, "top_over_its_two_ends_eV": {"r²SCAN": [0.37, 0.4]}, "top_over_the_lowest_form_eV": {"r²SCAN": 0.41}}, {"hop": 3, "between_forms": ["B", "B"], "atoms_that_move_A": [["Ge", 1.33], ["Si", 1.3], ["Si", 1.3]], "Ge_at_the_top": {"neighbours_A": {"Si": [2.31, 2.36, 2.47, 2.54, 2.58, 2.72]}, "next_atom_beyond_those_A": 3.02, "Voronoi_volume_A3": 17.0}, "levels": {"r²SCAN": {"highest_filled": {"eV": 0.41, "share_near_the_defect": 0.62}, "lowest_empty": {"eV": 0.86, "share_near_the_defect": 0.33}}, "HSE06": {"highest_filled": {"eV": 0.56, "share_near_the_defect": 0.65}, "lowest_empty": {"eV": 1.23, "share_near_the_defect": 0.31}}}, "top_over_its_two_ends_eV": {"r²SCAN": [0.45, 0.45]}, "top_over_the_lowest_form_eV": {"r²SCAN": 0.46}}], "lowest_route_in_any_direction": {"hops_in_a_repeat": 9, "repeat_A": 3.85, "highest_hop": 3, "migration_barrier_eV": {"r²SCAN": 0.46, "HSE06": 0.68, "DD-PBE0": 0.55, "PBEsol": 0.51}}}], "at_the_boundary": [{"defect": "Ge as an interstitial, or on a site beside an interstitial Si atom", "searched": {"PET-MAD": {"starts": 162, "forms": 68, "paths": 459}, "r²SCAN": {"forms": 30, "paths": 12, "further_tops_looked_at": 53}}, "forms": [{"form": "A", "Ge": {"height_A": 0.5, "neighbours_A": {"Si": [2.35, 2.37]}, "next_atom_beyond_those_A": 2.99, "Voronoi_volume_A3": 22.5, "from_the_nearest_Si_site_A": 1.97}, "levels": {"r²SCAN": {"highest_filled": {"eV": -0.06, "share_near_the_defect": 0.43}, "lowest_empty": {"eV": 0.71, "share_near_the_defect": 0.39}}, "HSE06": {"highest_filled": {"eV": -0.03, "share_near_the_defect": 0.44}, "lowest_empty": {"eV": 1.09, "share_near_the_defect": 0.38}}}, "over_the_lowest_form_eV": {"r²SCAN": 0.0}}, {"form": "B", "Ge": {"height_A": 0.0, "neighbours_A": {"Si": [2.56, 2.56, 2.56, 2.71, 2.71, 2.77, 2.77]}, "next_atom_beyond_those_A": 3.51, "Voronoi_volume_A3": 20.2, "from_the_nearest_Si_site_A": 2.44}, "levels": {"r²SCAN": {"highest_filled": {"eV": 0.23, "share_near_the_defect": 0.51}, "lowest_empty": {"eV": 0.98, "share_near_the_defect": 0.18}}}, "over_the_lowest_form_eV": {"r²SCAN": 0.09}}, {"form": "C", "Ge": {"height_A": 1.77, "neighbours_A": {"Si": [2.37, 2.48, 2.51, 2.51, 2.75, 2.79, 2.97]}, "next_atom_beyond_those_A": 3.26, "Voronoi_volume_A3": 18.0, "from_the_nearest_Si_site_A": 1.47}, "host_atoms_well_off_their_sites": 1, "levels": {"r²SCAN": {"highest_filled": {"eV": 0.19, "share_near_the_defect": 0.41}, "lowest_empty": {"eV": 0.88, "share_near_the_defect": 0.22}}}, "over_the_lowest_form_eV": {"r²SCAN": 1.52}}, {"form": "D", "Ge": {"height_A": 1.57, "neighbours_A": {"Si": [2.41, 2.53, 2.53, 2.53, 2.6, 2.6, 2.72, 3.03, 3.03, 3.04]}, "next_atom_beyond_those_A": 4.07, "Voronoi_volume_A3": 16.1, "from_the_nearest_Si_site_A": 2.0}, "levels": {"r²SCAN": {"highest_filled": {"eV": 0.51, "share_near_the_defect": 0.53}, "lowest_empty": {"eV": 0.95, "share_near_the_defect": 0.24}}}, "over_the_lowest_form_eV": {"r²SCAN": 1.54}}], "main_hops": [{"hop": 1, "between_forms": ["A", "B"], "atoms_that_move_A": [["Ge", 1.19]], "Ge_at_the_top": {"height_A": 0.31, "neighbours_A": {"Si": [2.4, 2.46, 2.68, 2.68, 2.91, 3.02]}, "next_atom_beyond_those_A": 3.21, "Voronoi_volume_A3": 20.7}, "levels": {"r²SCAN": {"highest_filled": {"eV": 0.26, "share_near_the_defect": 0.58}, "lowest_empty": {"eV": 0.83, "share_near_the_defect": 0.38}}}, "top_over_its_two_ends_eV": {"r²SCAN": [0.29, 0.2]}, "top_over_the_lowest_form_eV": {"r²SCAN": 0.29}}, {"hop": 2, "between_forms": ["A", "B"], "atoms_that_move_A": [["Ge", 2.85]], "Ge_at_the_top": {"height_A": 0.0, "neighbours_A": {"Si": [2.48, 2.48, 2.66, 2.66, 2.81, 2.81]}, "next_atom_beyond_those_A": 3.18, "Voronoi_volume_A3": 20.3, "moment_muB": -0.08}, "levels": {"r²SCAN": {"highest_filled": {"eV": 0.89, "share_near_the_defect": 0.35}, "lowest_empty": {"eV": 0.93, "share_near_the_defect": 0.39}, "cell_moment_muB": -0.38}, "HSE06": {"highest_filled": {"eV": 0.78, "share_near_the_defect": 0.6}, "lowest_empty": {"eV": 1.31, "share_near_the_defect": 0.26}}}, "top_over_its_two_ends_eV": {"r²SCAN": [0.37, 0.28]}, "top_over_the_lowest_form_eV": {"r²SCAN": 0.37}}, {"hop": 3, "between_forms": ["D", "C"], "atoms_that_move_A": [["Si", 1.36], ["Ge", 1.22]], "Ge_at_the_top": {"height_A": 1.63, "neighbours_A": {"Si": [2.37, 2.43, 2.49, 2.62, 2.63, 2.68, 2.72, 2.91, 2.95, 3.01]}, "next_atom_beyond_those_A": 3.63, "Voronoi_volume_A3": 15.9, "moment_muB": -0.04}, "levels": {"r²SCAN": {"highest_filled": {"eV": 0.93, "share_near_the_defect": 0.32}, "lowest_empty": {"eV": 0.94, "share_near_the_defect": 0.3}, "cell_moment_muB": -0.33}, "HSE06": {"highest_filled": {"eV": 0.96, "share_near_the_defect": 0.54}, "lowest_empty": {"eV": 1.32, "share_near_the_defect": 0.27}}}, "top_over_its_two_ends_eV": {"r²SCAN": [0.38, 0.4]}, "top_over_the_lowest_form_eV": {"r²SCAN": 1.92}}], "lowest_route_along_[1-10]": {"hops_in_a_repeat": 2, "repeat_A": {"[1-10]": 3.85, "[11-6]": 0.0}, "highest_hop": 2, "migration_barrier_eV": {"r²SCAN": 0.37, "HSE06": 0.43, "DD-PBE0": 0.34, "PBEsol": 0.06}}, "lowest_route_along_[11-6]": {"hops_in_a_repeat": 6, "repeat_A": {"[1-10]": 1.93, "[11-6]": 8.39}, "highest_hop": 3, "migration_barrier_eV": {"r²SCAN": 1.92, "HSE06": 2.07, "DD-PBE0": 1.84, "PBEsol": 1.41}}}], "result": {"in the perfect crystal": {"migration_barrier_eV": {"r²SCAN": 0.46, "HSE06": 0.68, "DD-PBE0": 0.55, "PBEsol": 0.51}}, "along [1-10]": {"migration_barrier_eV": {"r²SCAN": 0.37, "HSE06": 0.43, "DD-PBE0": 0.34, "PBEsol": 0.06}}, "along [11-6]": {"migration_barrier_eV": {"r²SCAN": 1.92, "HSE06": 2.07, "DD-PBE0": 1.84, "PBEsol": 1.41}}, "segregation_energy_eV_negative_if_bound": {"r²SCAN": -1.56, "HSE06": -1.57, "DD-PBE0": -1.41, "PBEsol": -1.14}, "easiest_top_over_the_lowest_state_in_the_perfect_crystal_eV": {"r²SCAN": -1.19, "HSE06": -1.14, "DD-PBE0": -1.07, "PBEsol": -1.08}, "easiest_direction_less_the_perfect_crystal_eV": {"r²SCAN": -0.08, "HSE06": -0.25, "DD-PBE0": -0.21, "PBEsol": -0.45}, "agreement": "The methods agree on the sign. In r²SCAN, HSE06, DD-PBE0 and PBEsol the migration barrier is lower along the boundary. They span 0.37 eV, or 82% of the largest.", "with_the_segregation_energy_counted": {"about": "That difference plus the segregation energy is the change in the activation energy of the flux that this defect carries, while it's dilute and in equilibrium with the perfect crystal. A strongly bound one soon fills its sites, and then gains less. Another defect may carry more.", "easiest_direction_less_the_perfect_crystal_eV": {"r²SCAN": -1.65, "HSE06": -1.83, "DD-PBE0": -1.62, "PBEsol": -1.59}, "agreement": "The methods agree on the sign. In r²SCAN, HSE06, DD-PBE0 and PBEsol that flux has a lower activation energy along the boundary. They span 0.24 eV, or 13% of the largest."}, "log10_rates": {"about": "The common logarithm of (kT/h) exp(−E/kT), per second, with that migration barrier as E. The prefactor is assumed, and entropies and correlation are left out, so it may be off by a few powers of ten. It's for a defect that is already there.", "at_400_C": {"easiest direction": {"r²SCAN": 10.4, "HSE06": 9.9, "DD-PBE0": 10.6, "PBEsol": 12.7, "spread": 2.8}, "perfect crystal": {"r²SCAN": 9.7, "HSE06": 8.1, "DD-PBE0": 9.0, "PBEsol": 9.3, "spread": 1.6}}, "at_1000_C": {"easiest direction": {"r²SCAN": 12.0, "HSE06": 11.7, "DD-PBE0": 12.1, "PBEsol": 13.2, "spread": 1.5}, "perfect crystal": {"r²SCAN": 11.6, "HSE06": 10.7, "DD-PBE0": 11.2, "PBEsol": 11.4, "spread": 0.9}}}}, "structures": {"of": "Ge as an interstitial, or on a site beside an interstitial Si atom, at the boundary, relaxed in r²SCAN", "cell_A": [[5.7745, 8.3901, 0.0], [-5.7745, 8.3901, 0.0], [0.0, 0.0, 32.5489]], "boundary_at_z_A": 16.27, "symbols": "Si Si Si Si Si Si Si Si Si Si Si Si Si Si Si Si Si Si Si Si Si Si Si Si Si Si Si Si Si Si Si Si Si Si Si Si Si Si Si Si Si Si Si Si Si Si Si Si Si Si Si Si Si Si Si Si Si Si Si Si Si Si Si Si Si Si Si Si Si Si Si Si Si Si Si Si Si Si Si Si Si Si Si Si Si Si Si Si Si Si Si Si Si Si Si Si Si Si Si Si Si Si Si Si Si Si Si Si Si Si Si Si Si Si Si Si Si Si Si Si Si Si Si Si Si Si Si Si Si Si Si Si Si Si Si Si Si Si Si Si Si Si Si Si Si Si Si Si Si Si Si Si Si Si Si Si Ge", "lowest_form_A": [[1.92, 5.89, 0.0], [0.0, 4.56, 0.0], [1.92, 0.4, 1.19], [1.92, 7.52, 1.65], [1.92, 7.52, 30.9], [1.92, 0.4, 31.36], [0.0, 14.28, 0.0], [-1.92, 12.95, 0.0], [0.0, 8.79, 1.19], [0.0, 15.91, 1.65], [0.0, 15.91, 30.9], [0.0, 8.79, 31.36], [3.85, 14.28, 0.0], [1.92, 12.95, 0.0], [3.85, 8.79, 1.19], [3.85, 15.91, 1.65], [3.85, 15.91, 30.9], [3.85, 8.79, 31.36], [-0.0, 3.57, 2.19], [1.92, 2.27, 2.58], [1.92, 6.59, 3.74], [-0.0, 5.26, 3.88], [1.92, 1.36, 4.78], [0.0, 0.05, 5.17], [-0.01, 4.4, 6.06], [1.92, 3.1, 6.36], [1.92, 7.54, 7.33], [-0.0, 6.21, 7.6], [1.92, 2.24, 8.53], [0.02, 0.91, 8.86], [-0.01, 5.33, 9.79], [1.92, 4.02, 10.08], [1.92, 8.39, 11.04], [-0.05, 7.12, 11.33], [1.92, 3.1, 12.24], [-0.01, 1.81, 12.52], [-0.07, 6.22, 13.49], [1.92, 5.01, 13.56], [0.03, 0.88, 14.63], [-0.01, 7.98, 15.08], [-0.02, 2.47, 16.33], [1.93, 3.66, 16.79], [0.01, 7.91, 17.48], [-0.02, 0.81, 17.97], [1.92, 4.68, 18.86], [0.01, 6.06, 18.95], [-0.01, 1.74, 20.08], [1.92, 3.01, 20.45], [0.0, 6.99, 21.15], [1.92, 8.31, 21.49], [1.92, 3.94, 22.57], [-0.0, 5.27, 22.77], [-0.0, 0.82, 23.67], [1.92, 2.13, 24.04], [-0.0, 6.16, 24.96], [1.92, 7.49, 25.22], [1.92, 3.03, 26.2], [0.0, 4.35, 26.48], [0.0, 0.02, 27.39], [1.92, 1.32, 27.8], [-0.0, 5.24, 28.67], [1.92, 6.57, 28.81], [1.92, 2.26, 29.98], [-0.0, 3.55, 30.36], [-1.92, 11.96, 2.19], [0.0, 10.66, 2.59], [0.0, 14.98, 3.74], [-1.92, 13.65, 3.88], [0.0, 9.76, 4.8], [-1.93, 8.44, 5.17], [-1.92, 12.79, 6.06], [-0.0, 11.48, 6.42], [0.0, 15.94, 7.32], [-1.92, 14.6, 7.6], [-0.0, 10.61, 8.61], [-1.95, 9.3, 8.86], [-1.92, 13.72, 9.79], [0.0, 12.41, 10.15], [0.04, 16.81, 11.02], [-1.88, 15.51, 11.33], [0.0, 11.53, 12.35], [-1.92, 10.2, 12.52], [-1.85, 14.61, 13.49], [-0.01, 13.22, 14.04], [-1.95, 9.28, 14.63], [-1.92, 16.37, 15.08], [-1.9, 10.85, 16.33], [-0.01, 12.23, 16.28], [-1.93, 16.3, 17.48], [-1.9, 9.2, 17.97], [-0.0, 13.18, 18.51], [-1.94, 14.45, 18.95], [-1.91, 10.13, 20.08], [0.0, 11.48, 20.2], [-1.92, 15.38, 21.15], [-0.01, 16.69, 21.52], [0.0, 12.36, 22.4], [-1.92, 13.66, 22.77], [-1.92, 9.21, 23.67], [0.0, 10.55, 23.94], [-1.92, 14.55, 24.96], [0.0, 15.88, 25.24], [0.0, 11.43, 26.13], [-1.92, 12.74, 26.48], [-1.92, 8.41, 27.39], [0.0, 9.72, 27.75], [-1.92, 13.63, 28.67], [-0.0, 14.96, 28.82], [0.0, 10.65, 29.96], [-1.92, 11.94, 30.36], [1.92, 11.96, 2.2], [3.85, 10.66, 2.59], [3.85, 14.98, 3.74], [1.92, 13.65, 3.89], [3.85, 9.76, 4.8], [1.92, 8.44, 5.17], [1.92, 12.79, 6.08], [3.85, 11.48, 6.42], [3.84, 15.94, 7.32], [1.92, 14.6, 7.62], [3.85, 10.61, 8.61], [1.92, 9.28, 8.89], [1.92, 13.72, 9.82], [3.85, 12.41, 10.15], [3.81, 16.81, 11.02], [1.92, 15.45, 11.44], [3.85, 11.53, 12.35], [1.92, 10.19, 12.52], [1.92, 14.52, 13.66], [3.86, 13.23, 14.04], [1.92, 9.26, 14.62], [1.92, 16.37, 15.1], [1.93, 10.89, 16.27], [3.86, 12.23, 16.28], [1.92, 16.35, 17.48], [1.92, 9.22, 17.91], [3.85, 13.18, 18.51], [1.92, 14.49, 18.9], [1.92, 10.13, 20.02], [3.84, 11.48, 20.2], [1.92, 15.39, 21.12], [3.86, 16.69, 21.52], [3.85, 12.36, 22.4], [1.92, 13.67, 22.74], [1.92, 9.22, 23.65], [3.85, 10.55, 23.94], [1.92, 14.55, 24.94], [3.85, 15.88, 25.24], [3.85, 11.43, 26.13], [1.92, 12.74, 26.47], [1.92, 8.4, 27.38], [3.85, 9.72, 27.75], [1.92, 13.63, 28.66], [3.85, 14.96, 28.82], [3.85, 10.65, 29.96], [1.92, 11.94, 30.36], [1.93, 5.81, 15.78]], "top_of_the_easiest_route_A": [[1.92, 5.89, 0.0], [0.0, 4.56, 0.0], [1.92, 0.4, 1.19], [1.92, 7.52, 1.65], [1.92, 7.52, 30.9], [1.92, 0.4, 31.36], [0.0, 14.28, 0.0], [-1.92, 12.95, 0.0], [0.0, 8.79, 1.19], [0.0, 15.91, 1.65], [0.0, 15.91, 30.9], [0.0, 8.79, 31.36], [3.85, 14.28, 0.0], [1.92, 12.95, 0.0], [3.85, 8.79, 1.19], [3.85, 15.91, 1.65], [3.85, 15.91, 30.9], [3.85, 8.79, 31.36], [0.0, 3.56, 2.2], [1.92, 2.26, 2.59], [1.92, 6.58, 3.74], [0.0, 5.25, 3.9], [1.92, 1.35, 4.8], [0.0, 0.04, 5.18], [0.0, 4.38, 6.09], [1.93, 3.07, 6.42], [1.93, 7.53, 7.34], [0.0, 6.2, 7.62], [1.92, 2.19, 8.61], [0.0, 0.86, 8.91], [0.0, 5.31, 9.81], [1.93, 4.0, 10.13], [1.93, 8.36, 11.07], [0.0, 7.05, 11.41], [1.93, 3.13, 12.32], [0.0, 1.8, 12.51], [0.0, 6.11, 13.62], [1.94, 4.8, 14.03], [0.0, 0.89, 14.62], [0.0, 8.09, 15.01], [0.0, 2.51, 16.27], [1.91, 3.89, 16.27], [-0.0, 8.09, 17.54], [-0.0, 0.89, 17.93], [1.94, 4.8, 18.52], [-0.0, 6.11, 18.93], [-0.0, 1.8, 20.04], [1.93, 3.13, 20.23], [0.0, 7.05, 21.14], [1.93, 8.36, 21.48], [1.93, 4.0, 22.41], [-0.0, 5.31, 22.74], [0.0, 0.86, 23.64], [1.92, 2.19, 23.94], [0.0, 6.2, 24.93], [1.93, 7.53, 25.21], [1.92, 3.07, 26.13], [0.0, 4.38, 26.46], [0.0, 0.04, 27.37], [1.92, 1.35, 27.75], [0.0, 5.25, 28.65], [1.92, 6.58, 28.8], [1.92, 2.26, 29.96], [0.0, 3.56, 30.35], [-1.92, 11.95, 2.2], [0.0, 10.65, 2.6], [0.0, 14.98, 3.74], [-1.92, 13.64, 3.9], [0.0, 9.74, 4.81], [-1.92, 8.43, 5.18], [-1.92, 12.77, 6.09], [0.0, 11.46, 6.43], [0.0, 15.92, 7.34], [-1.92, 14.58, 7.62], [0.0, 10.59, 8.63], [-1.92, 9.25, 8.91], [-1.92, 13.71, 9.82], [0.0, 12.4, 10.16], [0.0, 16.74, 11.07], [-1.92, 15.42, 11.45], [0.0, 11.53, 12.36], [-1.92, 10.2, 12.5], [-1.92, 14.52, 13.66], [0.0, 13.22, 14.07], [-1.97, 9.3, 14.62], [-1.91, 16.37, 15.09], [-1.94, 10.92, 16.27], [0.0, 12.22, 16.27], [-1.92, 16.37, 17.46], [-1.97, 9.3, 17.93], [-0.0, 13.22, 18.48], [-1.92, 14.52, 18.89], [-1.92, 10.2, 20.05], [0.0, 11.53, 20.18], [-1.92, 15.42, 21.1], [-0.0, 16.74, 21.48], [0.0, 12.4, 22.39], [-1.92, 13.71, 22.73], [-1.92, 9.25, 23.64], [0.0, 10.59, 23.92], [-1.92, 14.58, 24.93], [0.0, 15.92, 25.21], [0.0, 11.46, 26.12], [-1.92, 12.77, 26.46], [-1.92, 8.43, 27.37], [0.0, 9.74, 27.74], [-1.92, 13.64, 28.65], [0.0, 14.98, 28.8], [0.0, 10.65, 29.95], [-1.92, 11.95, 30.35], [1.92, 11.95, 2.2], [3.85, 10.66, 2.59], [3.85, 14.98, 3.74], [1.92, 13.64, 3.9], [3.85, 9.74, 4.8], [1.93, 8.43, 5.18], [1.92, 12.77, 6.09], [3.85, 11.46, 6.42], [3.85, 15.92, 7.34], [1.92, 14.58, 7.62], [3.85, 10.58, 8.61], [1.92, 9.25, 8.91], [1.92, 13.71, 9.82], [3.85, 12.39, 10.14], [3.84, 16.75, 11.07], [1.92, 15.42, 11.45], [3.85, 11.52, 12.32], [1.92, 10.2, 12.5], [1.92, 14.52, 13.66], [3.83, 13.19, 14.03], [1.98, 9.3, 14.62], [1.92, 16.37, 15.09], [1.94, 10.92, 16.27], [3.87, 12.29, 16.28], [1.91, 16.37, 17.46], [1.97, 9.3, 17.93], [3.83, 13.19, 18.52], [1.92, 14.52, 18.89], [1.92, 10.2, 20.05], [3.85, 11.52, 20.23], [1.92, 15.42, 21.1], [3.84, 16.75, 21.48], [3.85, 12.39, 22.42], [1.92, 13.71, 22.73], [1.92, 9.25, 23.64], [3.85, 10.58, 23.94], [1.92, 14.58, 24.93], [3.85, 15.92, 25.21], [3.85, 11.46, 26.13], [1.92, 12.77, 26.46], [1.92, 8.43, 27.37], [3.85, 9.74, 27.75], [1.92, 13.64, 28.65], [3.85, 14.98, 28.8], [3.85, 10.66, 29.96], [1.92, 11.95, 30.35], [0.0, 5.96, 16.27]]}, "notes_on_the_results": {"doubts": ["For Ge as an interstitial, or on a site beside an interstitial Si atom, at the boundary: in r²SCAN, its highest point along [1-10] has a filled level above the crystal's conduction edge, so the defect's own charge there may not be the cell's.", "For Ge as an interstitial, or on a site beside an interstitial Si atom, at the boundary: in r²SCAN and PBEsol, its highest point along [11-6] has a filled level above the crystal's conduction edge, so the defect's own charge there may not be the cell's."]}, "run_times": ["search for forms and paths on the learned potential PET-MAD (157 atoms): 4,278 s on 16 vCPUs (AMD EPYC).", "r²SCAN relaxations of forms, paths and saddles in the DFT code, 88 runs (157 to 217 atoms): 58 to 8,335 s each on 8 vCPUs (AMD EPYC, Intel Xeon).", "search for forms and paths on the learned potential PET-MAD, 32 runs (157 to 217 atoms): 3 to 7,803 s each on 8 vCPUs (AMD EPYC, Intel Xeon).", "r²SCAN single point, with a search for lower electronic states, in the DFT code, 8 runs (156 to 157 atoms): 447 to 1,575 s each on 8 vCPUs (AMD EPYC, AMD EPYC 9755, Intel Xeon).", "HSE06 stresses of the perfect crystal, for its lattice, in the DFT code (2 atoms): 7 s on 16 vCPUs (AMD EPYC).", "HSE06 single point, with a search for lower electronic states, in the DFT code, 4 runs (157 to 216 atoms): 23 to 32 s each on one H100.", "r²SCAN electronic permittivity of the perfect crystal (2 atoms): 3 s on 16 vCPUs (AMD EPYC).", "DD-PBE0 stresses of the perfect crystal, for its lattice, in the DFT code (2 atoms): 12 s on 16 vCPUs (AMD EPYC).", "DD-PBE0 single point, with a search for lower electronic states, in the DFT code, 4 runs (156 to 157 atoms): 20 to 47 s each on one H100.", "PBEsol stresses of the perfect crystal, for its lattice, in the DFT code (2 atoms): 3 s on 16 vCPUs (AMD EPYC).", "PBEsol single point, with a search for lower electronic states, in the DFT code, 9 runs (156 to 217 atoms): 159 to 758 s each on 8 vCPUs (AMD EPYC, Intel Xeon).", "HSE06 single point, with a search for lower electronic states, in the DFT code, 5 runs (156 to 217 atoms): 19 to 42 s each on one H200.", "r²SCAN band edges of the perfect crystal (2 atoms): 3 s on 16 vCPUs (AMD EPYC).", "HSE06 band edges of the perfect crystal (2 atoms): 5 s on 16 vCPUs (AMD EPYC).", "DD-PBE0 band edges of the perfect crystal (2 atoms): 5 s on 16 vCPUs (AMD EPYC).", "PBEsol band edges of the perfect crystal (2 atoms): 3 s on 16 vCPUs (AMD EPYC).", "r²SCAN single point, with a search for lower electronic states, in the DFT code, 8 runs (216 to 217 atoms): 12 to 44 s each on one H200.", "DD-PBE0 single point, with a search for lower electronic states, in the DFT code, 5 runs (216 to 217 atoms): 24 to 50 s each on one H200."]}